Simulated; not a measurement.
{"property": "how strain changes a point defect's energies", "host": "polar Hf0.5Zr0.5O2 with its cations ordered", "formula": "HfZrO4", "defect": "Mg on a site of Hf paired with Si on a site of Hf", "symbol": "Mg_Hf–Si_Hf", "method": "Plane-wave PAW DFT, in a supercell of 144 sites with one k-point away from Γ, Gaussian smearing of 0.01 eV and no symmetry, at 0 K and without vibrations, dispersion or spin–orbit coupling. Each charge starts from its own lowest site, structure and spin, which a search of many sites, rebonded shapes and random moves had found in r²SCAN and HSE06, without strain and with an older build. HSE06 relaxed the atoms to 0.005 eV/Å without strain, and to 0.01 at each strain of the series. DD-r²SCAN and r²SCAN each moved the atoms again, without strain. Each method has its own lattice and elastic constants, and its cutoff's middle is 510 eV in HSE06, 570 eV in DD-r²SCAN and 570 eV in r²SCAN. DD-r²SCAN is a dielectric-dependent global hybrid on r²SCAN, whose 20.5% of exact exchange is the inverse of r²SCAN's optical permittivity. Each relaxed cell was searched for lower electronic states. A strained one starts from the unstrained structure and magnetic order, so another form may come lower under strain. Dipoles come from the stress less the perfect supercell's, averaged over the defect's own symmetry. Charged formation energies have Kumagai and Oba's correction, with r²SCAN's static permittivity and its slope in the strain. Their dipoles take the band edge's own slope, in place of the program's estimated offset.", "known_error": "Against measurements, and as a share of their mean size, HSE06 missed the volumes of 12 dopants in Si, Ge, GaAs and diamond by 20% on average, the pressure shifts of 16 levels in Si, Ge, GaAs and InP by 19%, and the traceless dipoles of 6 defects in Si and diamond by 26%, with every clear sign right. Most of those levels' shifts are largely the band's own. No other host was checked, and so no oxide or nitride.", "definitions": "Strain and stress are positive in tension. The conventional cell's a lies along x and its b in the plane of x and y, and tensors are listed as xx, yy, zz, yz, xz and xy. The elastic dipole is minus the formation energy's slope in the strain, with the atoms' chemical potentials fixed. The relaxation volume is that energy's slope in the pressure, where 1 Å³ is 6.24 meV/GPa. It's the crystal's change of volume at a fixed number of sites. An atom's listed neighbours are only its nearest, and may leave out bonds that are over about a tenth longer. A charged defect's values depend on where its electrons go, and have the Fermi level tied to the valence band's top unless they name the conduction band. Where a strain splits either edge, dipoles and slopes take its mean, while the series takes the highest valence state and the lowest conduction one. Under biaxial strain the crystal is a film on the named plane with a free face, and under uniaxial stress a bar along the named direction with free sides, both by linear elasticity. The values hold only for the printed form and its copies under the host's symmetry. Any form on an unlike site or along an unlike bond wasn't strained, though it can lie close in energy and have slopes of the other sign.", "notes": ["By the search it can also take the charge -4, 0 and +1, at which it wasn't strained."], "host_crystal": {"space_group": "Pc", "a_b_c_Å": {"HSE06": [5.256, 5.046, 5.072], "DD-r²SCAN": [5.242, 5.034, 5.059], "r²SCAN": [5.265, 5.051, 5.078]}, "β_in_HSE06_degrees": 90.2, "volume_per_atom_Å3": {"HSE06": 11.21, "DD-r²SCAN": 11.13, "r²SCAN": 11.25}, "bulk_modulus_GPa": {"HSE06": 215, "DD-r²SCAN": 227, "r²SCAN": 214}, "elastic_constants_in_HSE06_GPa": {"C11": 370, "C12": 141, "C13": 105, "C22": 415, "C23": 132, "C25": 3, "C33": 406, "C35": 3, "C44": 95, "C46": -2, "C55": 88, "C66": 130}, "band_gap_eV": {"HSE06": 5.63, "DD-r²SCAN": 6.36, "r²SCAN": 4.47}, "gap_under_pressure_meV_per_GPa": {"HSE06": 10.9, "DD-r²SCAN": 13.5, "r²SCAN": 13.0}, "dipole_to_add_per_unit_charge_for_the_conduction_band_in_HSE06_eV": [-0.3, 3.6, 4.3, 0.0, 0.6, 0.0]}, "states": [{"charge": -2, "net_spin_μB": 0, "structure_in_HSE06": {"point_group_within_0.1_Å": "1", "in_words": "One Mg has 6 O at 2.04 to 2.40 Å, and lies 0.17 Å from a site of Hf, which in the perfect crystal has 7 neighbours at a mean 2.15 Å. One Si lies between the sites, with 4 O at 1.59 to 1.68 Å. A site of Hf, which in the perfect crystal has 7 neighbours at a mean 2.15 Å, is empty, with 1 O at 1.78 Å, 2 O at 1.95 to 2.05 Å, 3 O at 2.35 to 2.38 Å and 1 O at 2.56 Å from its middle. The host's other largest moves are O by 0.32 Å.", "nearest_atoms_Å": ["Mg -1.59 -1.60 -0.25", "Si 0.38 0.45 0.50", "O 0.34 -0.26 -0.93", "O 1.65 0.09 1.46", "O -0.15 1.97 0.89", "O -0.76 -0.40 1.39", "O -2.36 0.14 -0.99", "O -2.84 -2.56 1.05", "O -0.37 -2.84 -1.46", "O -3.11 -2.64 -1.54", "O 3.04 -0.01 -1.16", "O 2.43 2.66 -1.61", "O 2.51 2.60 1.12", "O -0.16 -2.95 1.12", "O -0.56 2.35 -1.65"]}, "Bader_charges_and_volumes_in_HSE06": "Mg +1.77 e and 4.9 Å³; Si +3.28 e and 3.0 Å³; the perfect host's Hf +2.78 e and 9.7 Å³; the perfect host's O -1.38 e and 11.9 Å³; the perfect host's Zr +2.74 e and 9.8 Å³", "elastic_dipole_eV": {"HSE06": [8.3, 12.3, 9.4, -5.7, 0.2, 1.8], "DD-r²SCAN": [8.3, 12.8, 9.9, -5.8, -0.1, 1.8], "r²SCAN": [8.3, 12.5, 9.6, -5.5, 0.0, 1.7]}, "relaxation_volume_Å3": {"HSE06": 7.3, "DD-r²SCAN": 7.2, "r²SCAN": 7.5}, "relaxation_volume_with_the_Fermi_level_at_the_conduction_band_Å3": {"HSE06": 3.8, "DD-r²SCAN": 2.8, "r²SCAN": 3.3}, "slopes_of_the_formation_energy": {"meV_per_%_of_biaxial_strain": {"(0 0 1)": {"HSE06": -151, "DD-r²SCAN": -151, "r²SCAN": -150}}, "meV_per_%_of_strain_under_uniaxial_stress": {"[1 0 0]": {"HSE06": -32, "DD-r²SCAN": -27, "r²SCAN": -29}}}}], "agreement_of_the_methods": "Each of the defect's volumes and slopes has 3 methods. Of the 4 that aren't close to zero, they agree on every sign, and their range is a median 10% of the largest size.", "series_in_HSE06": {"hydrostatic_pressure": {"volume_change_%": [-1.5, 0.0, 1.5], "pressure_GPa": [3.38, 0.0, -3.06], "band_gap_eV": [5.668, 5.627, 5.598], "charge_-2": {"change_in_formation_energy_meV": [142, 0, -147], "mean_distance_from_Mg_to_its_5_nearest_O_Å": [2.115, 2.127, 2.138], "mean_distance_from_Si_to_its_4_nearest_O_Å": [1.64, 1.642, 1.644]}}, "biaxial_strain_on_(0 0 1)": {"strain_%": [-2.0, -1.0, 0.0, 1.0, 2.0], "stress_GPa": [-10.21, -4.89, 0.0, 4.36, 8.01], "volume_change_per_unit_strain": 1.42, "band_gap_eV": [5.648, 5.638, 5.627, 5.625, 5.643], "rise_of_the_valence_top_beyond_its_mean_slope_meV": [0, -1, 0, -4, -19], "charge_-2": {"change_in_formation_energy_meV": [202, 127, 0, -167, -363], "mean_distance_from_Mg_to_its_5_nearest_O_Å": [2.109, 2.118, 2.127, 2.135, 2.144], "mean_distance_from_Si_to_its_4_nearest_O_Å": [1.638, 1.64, 1.642, 1.643, 1.644]}}, "uniaxial_stress_along_[1 0 0]": {"strain_%": [-1.0, 0.0, 1.0], "stress_GPa": [-3.24, 0.0, 2.98], "volume_change_per_unit_strain": 0.55, "band_gap_eV": [5.607, 5.627, 5.648], "charge_-2": {"change_in_formation_energy_meV": [22, 0, -43], "mean_distance_from_Mg_to_its_5_nearest_O_Å": [2.124, 2.127, 2.13], "mean_distance_from_Si_to_its_4_nearest_O_Å": [1.642, 1.642, 1.642]}}}, "run_times": ["HSE06 relaxation and search for lower states of the perfect supercell, in the DFT code (144 atoms): 38 s on one H100.", "HSE06 relaxation and search for lower states, in the DFT code (144 atoms): 40 s on one H100.", "HSE06 relaxations and searches for lower states under strain of the perfect supercell, in the DFT code, 2 runs (144 atoms): 71 to 140 s each on one H200.", "HSE06 relaxations and searches for lower states under strain of the perfect supercell, in the DFT code (144 atoms): 72 s on one H100.", "HSE06 relaxations and searches for lower states under strain, in the DFT code (144 atoms): 272 s on one H100.", "DD-r²SCAN relaxation and search for lower states of the perfect supercell, in the DFT code (144 atoms): 51 s on one H100.", "DD-r²SCAN relaxation and search for lower states, in the DFT code (144 atoms): 50 s on one H100.", "r²SCAN relaxation and search for lower states of the perfect supercell, in the DFT code (144 atoms): 185 s on 8 vCPUs (AMD EPYC).", "r²SCAN relaxation and search for lower states, in the DFT code (144 atoms): 774 s on 8 vCPUs (Intel Xeon)."]}